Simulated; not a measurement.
{"formula": "Sr3P2S8", "space_group": "R-3c", "property": "band gap", "method": {"name": "HSE06, without phonons or spin–orbit coupling, but for the values that name the coupling", "program": "dft", "known_error": "In our tests on 150 semiconductors to which it gave 1 to 4 eV, HSE06 missed the measured gap by 0.3 eV on average, and was up to about 1 eV too narrow in ionic ones."}, "notes": ["HSE06's band edges were sought on its k-mesh, at points where the ground state's bands lie at or near their edges, and where its own levels pointed to a narrower gap. So a place that symmetry doesn't fix is usually taken from those bands, and is only rough.", "Coordinates of k are in the reciprocal axes of the conventional cell."], "structure": {"cell": {"a": 9.213, "c": 27.458}, "sites": [["Sr", "18e", 0.3184, 0, 0.25], ["P", "12c", 0, 0, 0.1588], ["S", "12c", 0, 0, 0.0833], ["S", "36f", 0.0357, 0.2253, 0.683]], "relaxed_in": "r²SCAN+rVV10", "starting_structure": "a guess, made by putting other elements into another crystal's structure, and relaxing or resizing it with learned potentials"}, "values": {"band_gap_eV": 3.89, "gap_type": "indirect, but nearly direct", "valence_top_at": "near k = (0.41, 0, 0.15)", "conduction_bottom_at": "near k = (0.5, 0, 0)", "least_direct_gap_eV": 3.91, "least_direct_gap_at": "near k = (0.44, 0, 0.11)", "band_gap_with_spin_orbit_eV": 3.89}, "ground_state": {"method": "r²SCAN+rVV10", "program": "dft", "energy_above_hull_meV_per_atom": 0, "band_gap_eV": 3.14, "magnetic_order": "none"}, "notes_on_the_results": {"notes": ["At their nearest, the two edges' k-points lie 0.08 Å⁻¹ apart.", "Spin–orbit coupling doesn't change the gap in r²SCAN on this structure, and so is taken not to change HSE06's.", "The remaining notes are on the crystal's structure and ground state.", "An estimate puts this formula's other structure higher. It rests on a stored DFT result in the DFT code's r²SCAN, shifted by a fit to the scale of the DFT code's r²SCAN+rVV10. Only the shift depends on a structure that a learned potential relaxed."]}, "run_times": {"this_property": ["HSE06 single point with band energies (26 atoms, 2×2×2 k-mesh, bands at 3 k-points): 21 s on 16 vCPUs (AMD EPYC).", "r²SCAN single point (26 atoms, 16 k-points): 13 s on 4 vCPUs (AMD EPYC).", "r²SCAN single point (26 atoms, 4×4×4 k-mesh): 6 s on 16 vCPUs (AMD EPYC).", "r²SCAN single point with band energies, 2 runs (26 atoms, 16 k-points): 10 s (bands at 23 k-points) and 12 s (bands at 27 k-points) on 16 vCPUs (AMD EPYC).", "r²SCAN+SOC single point with band energies (26 atoms, 16 k-points, with a search for the band edges over many further k-points): 21 s on 16 vCPUs (AMD EPYC).", "Together these used 20 vCPU-minutes.", "Of these, the runs added for a study of the band edges with spin–orbit coupling (methods run: r²SCAN, r²SCAN+SOC) used 14 vCPU-minutes.", "A calculation may also rest on runs that weren't added for it."]}}